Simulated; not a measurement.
{"material": "P4₂/mmc PtS(112) on C2/m AlNbO₄(110)", "family": "junctions of semiconductors and insulators", "design": {"substrate": "AlNbO4", "film": "PtS", "fit": 1}, "method": "One abrupt interface between two stoichiometric slabs in vacuum, at 0 K, with the film strained to the substrate. Indices are on the axes of each space group's standard setting. Each crystal was relaxed beforehand in r²SCAN+rVV10 in VASP. The learned potential PET-MAD ranked its faces and endings, and with D3 chose the arrangement, and but for magnetic metals and some other magnets set the film's thinning and inner displacements and each slab's far face, which DFT holds as they are. r²SCAN+rVV10 in our DFT code (PAW, 480 eV, dipole correction) relaxed up to 6 Å on each side of the interface, and the same atoms of each slab alone, for up to three pairs of endings. The values are those of the pair with the highest work of separation less the cost of its two cuts, which is the potential's less what the bare slabs gain in DFT. Band edges are those of the unstrained bulk crystals in HSE06, plus any spin–orbit shift from r²SCAN in VASP, lined up by the atoms' potentials in each slab's middle, and followed to the interface along any field there.", "check_against_measurements": {"summary": "The valence offsets were compared with published measurements on 103 pairs, whatever face was measured, and the conduction offsets on 40, many of them derived from measured gaps. They were 0.91 and 0.93 eV off (root mean square). Half of the valence offsets were within 0.38 eV, but 19 missed by over 1 eV, and the worst by 3.9 eV. Sorted afterwards, those with a face that is said to be made neutral by a partly filled plane, or with a warning of a field, did no better than predicting no change, and those with a gap of over 6 eV were about 1.2 eV off. The work and the dipole are unchecked. About a fifth of the library was added after this comparison: most of its magnets, ordered alloys and semimetals, every crystal of over 24 atoms, and those with Pr, Nd or a noble gas.", "properties": {"valence offset": {"bar": "missed, with a mean error in a change of 0.92 eV, against a bar of 0.35 and 1.76 for predicting no change", "least_change_taken_as_resolved": "0.95 eV"}, "conduction offset": {"bar": "missed, with a mean error in a change of 0.70 eV, against a bar of 0.35 and 1.42 for predicting no change", "least_change_taken_as_resolved": "0.95 eV"}}}, "known_limit": "Our DFT code often warns that a k-mesh, which is shifted off Γ, lacks the crystal's symmetry. For 107 bulk crystals with that warning, the HSE06 gaps were within 0.1 eV of VASP's. Its effect on the slabs is untested.", "warnings": ["Nothing tests how far the two crystals would react in time, or whether this interface could be grown. Other faces, endings or oxygen contents can give very different values."], "substrate": {"formula": "AlNbO4", "space_group": "C2/m", "lattice_lengths_A": [12.107, 3.755, 6.469], "face": "(110)", "cells_in_the_ending": 1, "outer_planes_before_relaxing": "O, AlO at 0.4 Å, NbO₂ at 0.9 Å, NbO₂ at 1.6 Å", "on_the_relaxed_bare_face": "each element's outermost atom lies at a depth of 0.0 Å for O, 0.6 Å for Al and 0.9 Å for Nb", "hse06_gap_eV": 5.12, "r2scan_rvv10_gap_without_spin_orbit_coupling_eV": 4.04, "spin_orbit_coupling_included": true, "bare_ionisation_energy_eV": 8.38, "bare_electron_affinity_eV": 3.27}, "film": {"formula": "PtS", "space_group": "P4_2/mmc", "lattice_lengths_A": [3.476, 3.476, 6.121], "face": "(112)", "cells_in_the_ending": 1, "outer_planes_before_relaxing": "Pt₂S₂, Pt₂S₂ at 1.9 Å", "on_the_relaxed_bare_face": "each element's outermost atom lies at a depth of 0.0 Å for S and 0.3 Å for Pt", "note": "The lattice lengths are the unstrained crystal's, and the bare levels the strained film's.", "hse06_gap_eV": 1.57, "r2scan_rvv10_gap_without_spin_orbit_coupling_eV": 0.8, "spin_orbit_coupling_included": true, "bare_ionisation_energy_eV": 6.02, "bare_electron_affinity_eV": 4.46}, "fit": "2 cells of PtS(112) on 2 of AlNbO₄(110), with [11-1] along [1-12], in 78.4 Å² and 240 atoms; the film is strained by +4.9% and −3.1% in the plane and −0.7% along its normal", "values": {"valence_offset_eV": 3.05, "conduction_offset_eV": -0.5, "work_of_separation_J_per_m2": 0.84, "shortest_distance_across_A": 2.09, "interface_dipole_eV": 0.7, "alignment": "straddling (type I), with the lower conduction edge in PtS and the higher valence edge in PtS"}, "standard_errors": {}, "definitions": {"valence_offset_eV": "The film's valence edge less the substrate's.", "conduction_offset_eV": "The film's conduction edge less the substrate's.", "work_of_separation_J_per_m2": "The energy to part the interface into two relaxed slabs, with the film still strained.", "shortest_distance_across_A": "The shortest distance between an atom of the substrate and one of the film.", "interface_dipole_eV": "How far joining raises the film's levels against the substrate's, from where a common vacuum level puts them."}, "search": ["the learned potential PET-MAD, with D3's dispersion, relaxed 32 placings, and has a work of separation of 0.99 J/m² for this one", "AlNbO₄ ends, before relaxing and in one cell of its face, in O, AlO at 0.4 Å, NbO₂ at 0.9 Å, NbO₂ at 1.6 Å", "PtS ends, before relaxing and in one cell of its face, in Pt₂S₂, Pt₂S₂ at 1.9 Å"], "other_endings": [], "bonding": "shortest distance across 2.09 Å (Pt–O, the film's atom first); contacts within 1.17 times their covalent radii and 0.7 Å of both atoms' shortest: Pt–O 5.1 per nm² at 2.09–2.25 Å, S–Al 1.3 per nm² at 2.50 Å, S–Nb 1.3 per nm² at 2.65 Å, Pt–Nb 1.3 per nm² at 2.86 Å", "structure": {"cell_A": [[-4.446, 6.187, 0.0], [-8.23, -6.187, 0.0], [0.0, 0.0, 56.0]], "symbols": "O O Al O Nb O O Nb O Al O O O O Al O Nb O O Nb O Al O O O O Al O Nb O O Nb O Al O O O O Al O Nb O O Nb O Al O O O O Al O Nb O O Nb O Al O O O O Al O Nb O O Nb O Al O O O O Al O Nb O O Nb O Al O O O O Al O Nb O O Nb O Al O O O O Al O Nb O O Nb O Al O O O O Al O Nb O O Nb O Al O O O O Al O Nb O O Nb O Al O O O O Al O Nb O O Nb O Al O O Pt Pt S S Pt Pt S S Pt Pt S S Pt Pt S S Pt Pt S S Pt Pt S S Pt Pt S S Pt Pt S S Pt Pt S S Pt Pt S S Pt Pt S S Pt Pt S S Pt Pt S S Pt Pt S S Pt Pt S S Pt Pt S S Pt Pt S S Pt Pt S S Pt Pt S S Pt Pt S S Pt Pt S S Pt Pt S S Pt Pt S S Pt Pt S S", "substrate_atoms": 144, "positions_from_the_learned_potential_A": [[-4.24, -0.03, 6.5], [-2.5, 2.09, 6.86], [-2.54, 0.16, 7.15], [-8.68, -1.7, 6.97], [-8.95, -3.45, 7.42], [-0.73, 0.46, 7.26], [-5.29, 2.18, 7.87], [-11.69, -0.09, 7.96], [-3.64, 4.31, 8.21], [-3.58, 2.52, 8.45], [-3.34, 0.59, 8.74], [-9.76, -3.37, 9.07], [-5.49, 0.34, 10.0], [-3.71, 2.53, 10.35], [-3.63, 0.57, 10.6], [-9.79, -1.23, 10.86], [-9.93, -3.01, 10.99], [-1.87, 0.88, 11.13], [-8.25, -3.59, 11.51], [-8.41, -5.88, 11.68], [-4.76, 4.71, 11.81], [-4.61, 2.89, 12.03], [-4.5, 0.94, 12.25], [-2.76, 3.11, 12.58], [-8.46, -5.49, 13.6], [-4.83, 2.86, 13.94], [-4.72, 0.91, 14.16], [-10.91, -0.9, 14.38], [-2.82, 3.5, 14.5], [-2.98, 1.21, 14.67], [-9.36, -3.25, 15.08], [-1.29, 0.64, 15.25], [-7.76, -1.14, 15.38], [-7.62, -2.96, 15.6], [-5.61, 1.28, 15.82], [-3.88, 3.45, 16.15], [-1.35, 1.03, 17.17], [-7.84, -2.98, 17.51], [-5.84, 1.25, 17.73], [-12.03, -0.56, 17.95], [-3.93, 3.84, 18.07], [-4.09, 1.55, 18.24], [-10.47, -2.91, 18.65], [-2.4, 0.98, 18.82], [-8.88, -0.8, 18.95], [-8.73, -2.61, 19.17], [-8.62, -4.56, 19.39], [-4.99, 3.79, 19.72], [-2.46, 1.37, 20.74], [-8.95, -2.64, 21.08], [-8.84, -4.59, 21.3], [-6.8, -0.22, 21.52], [-5.04, 4.18, 21.64], [-5.21, 1.88, 21.8], [-3.36, 3.6, 22.24], [-3.53, 1.31, 22.34], [-10.0, -0.47, 22.48], [-9.84, -2.27, 22.73], [-1.52, 1.97, 23.01], [-7.99, -2.06, 23.31], [-3.74, 1.59, 24.28], [-10.07, -2.25, 24.64], [-1.6, 1.95, 24.9], [-1.58, 0.15, 25.14], [-8.04, -1.61, 25.25], [-8.12, -3.9, 25.47], [-4.45, 3.99, 25.92], [-4.51, 1.78, 25.94], [-11.12, -0.02, 26.5], [-10.87, -1.92, 26.3], [-2.68, 2.37, 26.43], [-9.06, -1.72, 26.86], [-10.57, -0.03, 6.5], [-8.84, 2.09, 6.86], [-8.88, 0.16, 7.15], [-2.34, -1.7, 6.97], [-7.06, 2.74, 7.42], [-7.07, 0.46, 7.26], [-7.18, -4.01, 7.87], [-5.35, -0.09, 7.96], [-5.53, -1.88, 8.21], [-5.48, -3.66, 8.45], [-9.68, 0.59, 8.74], [-7.87, 2.82, 9.07], [-11.82, 0.34, 10.0], [-5.6, -3.66, 10.35], [-9.97, 0.57, 10.6], [-3.45, -1.23, 10.86], [-8.04, 3.18, 10.99], [-8.21, 0.88, 11.13], [-6.36, 2.6, 11.51], [-6.52, 0.3, 11.68], [-6.65, -1.48, 11.81], [-6.5, -3.3, 12.03], [-10.84, 0.94, 12.25], [-4.66, -3.07, 12.58], [-6.57, 0.69, 13.6], [-6.73, -3.32, 13.94], [-11.06, 0.91, 14.16], [-4.58, -0.9, 14.38], [-4.71, -2.68, 14.5], [-9.32, 1.21, 14.67], [-7.47, 2.94, 15.08], [-7.63, 0.64, 15.25], [-5.87, 5.05, 15.38], [-5.73, 3.23, 15.6], [-7.51, -4.9, 15.82], [-5.77, -2.73, 16.15], [-7.68, 1.03, 17.17], [-5.95, 3.2, 17.51], [-7.73, -4.93, 17.73], [-5.69, -0.56, 17.95], [-5.82, -2.34, 18.07], [-10.43, 1.55, 18.24], [-4.14, -2.91, 18.65], [-8.74, 0.98, 18.82], [-2.54, -0.8, 18.95], [-6.84, 3.57, 19.17], [-6.73, 1.62, 19.39], [-6.88, -2.39, 19.72], [-8.8, 1.37, 20.74], [-7.06, 3.54, 21.08], [-6.95, 1.59, 21.3], [-0.46, -0.22, 21.52], [-6.94, -2.0, 21.64], [-7.11, -4.31, 21.82], [-5.26, -2.58, 22.22], [-9.87, 1.31, 22.39], [-3.65, -0.46, 22.44], [-3.51, -2.27, 22.68], [-7.85, 1.97, 22.97], [-6.06, 4.14, 23.31], [-10.03, 1.63, 24.34], [-3.72, -2.23, 24.53], [-8.02, 1.95, 24.84], [-7.91, 0.17, 25.08], [-6.15, 4.54, 25.25], [-6.24, 2.25, 25.37], [-6.3, -2.09, 25.79], [-6.39, -4.38, 26.11], [-4.64, -0.04, 26.4], [-4.54, -1.91, 26.11], [-8.99, 2.42, 26.4], [-2.84, -1.92, 26.76], [-0.75, -0.37, 49.17], [-3.28, 2.49, 49.17], [-9.29, -4.33, 49.46], [-5.29, 3.51, 49.5], [-6.74, 3.14, 47.72], [-4.4, 0.13, 47.73], [-2.29, -0.75, 47.59], [-10.7, -2.26, 47.64], [-3.73, 3.55, 45.73], [-1.55, 0.42, 45.72], [-12.05, -0.32, 45.73], [-3.71, 1.24, 45.78], [-4.97, 0.84, 43.88], [-7.19, 3.93, 43.88], [-5.02, 3.16, 43.86], [-9.03, -4.57, 43.89], [-2.04, 1.17, 41.97], [-4.26, 4.26, 41.97], [-10.32, -2.7, 41.96], [-1.99, -1.15, 41.99], [-3.22, -1.59, 40.07], [-5.45, 1.5, 40.07], [-3.27, 0.73, 40.06], [-11.74, -0.81, 40.08], [-4.74, 4.93, 38.17], [-2.52, 1.84, 38.17], [-8.57, -5.12, 38.16], [-4.69, 2.61, 38.18], [-5.93, 2.17, 36.26], [-3.7, -0.92, 36.27], [-5.97, 4.49, 36.25], [-9.99, -3.24, 36.28], [-3.0, 2.51, 34.36], [-5.22, 5.6, 34.36], [-11.28, -1.36, 34.35], [-2.95, 0.19, 34.37], [-4.2, -0.21, 32.46], [-6.46, 2.84, 32.47], [-4.27, 2.1, 32.48], [-8.25, -5.61, 32.52], [-1.36, 0.15, 30.69], [-3.51, 3.26, 30.67], [-9.56, -3.73, 30.6], [-5.7, 4.0, 30.65], [-6.67, 3.7, 28.68], [-4.78, 0.19, 28.56], [-2.5, -0.2, 28.75], [-11.05, -1.82, 28.78], [-4.86, -3.47, 49.17], [-7.4, -0.6, 49.17], [-5.18, -1.23, 49.46], [-9.4, 0.42, 49.5], [-10.85, 0.05, 47.72], [-8.52, -2.97, 47.73], [-6.4, -3.84, 47.59], [-6.58, 0.84, 47.64], [-7.84, 0.46, 45.73], [-5.67, -2.68, 45.72], [-7.93, 2.77, 45.73], [-7.83, -1.85, 45.78], [-9.08, -2.26, 43.88], [-11.3, 0.84, 43.88], [-9.13, 0.06, 43.86], [-4.92, -1.48, 43.89], [-6.15, -1.92, 41.97], [-8.37, 1.17, 41.97], [-6.2, 0.4, 41.96], [-6.11, -4.24, 41.99], [-7.34, -4.68, 40.07], [-9.56, -1.59, 40.07], [-7.39, -2.36, 40.06], [-7.62, 2.28, 40.08], [-8.85, 1.84, 38.17], [-6.63, -1.26, 38.17], [-4.46, -2.03, 38.16], [-8.81, -0.48, 38.18], [-10.04, -0.92, 36.26], [-7.82, -4.01, 36.27], [-10.09, 1.4, 36.25], [-5.88, -0.15, 36.28], [-7.11, -0.59, 34.36], [-9.33, 2.51, 34.36], [-7.16, 1.73, 34.35], [-7.06, -2.91, 34.37], [-8.3, -3.29, 32.47], [-10.53, -0.2, 32.47], [-8.34, -0.95, 32.41], [-4.2, -2.55, 32.44], [-5.46, -2.91, 30.52], [-7.6, 0.27, 30.55], [-5.47, -0.55, 30.57], [-9.82, 0.97, 30.57], [-10.89, 0.47, 28.64], [-8.94, -2.71, 28.71], [-6.74, -3.39, 28.54], [-6.86, 1.33, 28.57]], "relaxed_positions_A": [[-4.24, -0.03, 6.5], [-2.5, 2.09, 6.86], [-2.54, 0.16, 7.15], [-8.68, -1.7, 6.97], [-8.95, -3.45, 7.42], [-0.73, 0.46, 7.26], [-5.29, 2.18, 7.87], [-11.69, -0.09, 7.96], [-3.64, 4.31, 8.21], [-3.58, 2.52, 8.45], [-3.34, 0.59, 8.74], [-9.76, -3.37, 9.07], [-5.49, 0.34, 10.0], [-3.71, 2.53, 10.35], [-3.63, 0.57, 10.6], [-9.79, -1.23, 10.86], [-9.93, -3.01, 10.99], [-1.87, 0.88, 11.13], [-8.25, -3.59, 11.51], [-8.41, -5.88, 11.68], [-4.76, 4.71, 11.81], [-4.61, 2.89, 12.03], [-4.5, 0.94, 12.25], [-2.76, 3.11, 12.58], [-8.46, -5.49, 13.6], [-4.83, 2.86, 13.94], [-4.72, 0.91, 14.16], [-10.91, -0.9, 14.38], [-2.82, 3.5, 14.5], [-2.98, 1.21, 14.67], [-9.36, -3.25, 15.08], [-1.29, 0.64, 15.25], [-7.76, -1.14, 15.38], [-7.62, -2.96, 15.6], [-5.61, 1.28, 15.82], [-3.88, 3.45, 16.15], [-1.35, 1.03, 17.17], [-7.84, -2.98, 17.51], [-5.84, 1.25, 17.73], [-12.03, -0.56, 17.95], [-3.93, 3.84, 18.07], [-4.09, 1.55, 18.24], [-10.47, -2.91, 18.65], [-2.4, 0.98, 18.82], [-8.88, -0.8, 18.95], [-8.73, -2.61, 19.17], [-8.62, -4.56, 19.39], [-4.99, 3.79, 19.72], [-2.46, 1.37, 20.74], [-8.95, -2.64, 21.08], [-8.84, -4.59, 21.3], [-6.8, -0.22, 21.52], [-5.04, 4.18, 21.64], [-5.21, 1.89, 21.79], [-3.36, 3.6, 22.24], [-3.53, 1.32, 22.36], [-10.0, -0.46, 22.48], [-9.83, -2.26, 22.74], [-1.52, 1.96, 23.0], [-7.99, -2.05, 23.3], [-3.72, 1.58, 24.29], [-10.06, -2.25, 24.63], [-1.6, 1.94, 24.9], [-1.58, 0.13, 25.13], [-8.03, -1.62, 25.26], [-8.12, -3.9, 25.47], [-4.43, 3.99, 25.91], [-4.49, 1.79, 25.97], [-11.1, -0.03, 26.47], [-10.86, -1.92, 26.3], [-2.66, 2.37, 26.43], [-9.06, -1.73, 26.86], [-10.57, -0.03, 6.5], [-8.84, 2.09, 6.86], [-8.88, 0.16, 7.15], [-2.34, -1.7, 6.97], [-7.06, 2.74, 7.42], [-7.07, 0.46, 7.26], [-7.18, -4.01, 7.87], [-5.35, -0.09, 7.96], [-5.53, -1.88, 8.21], [-5.48, -3.66, 8.45], [-9.68, 0.59, 8.74], [-7.87, 2.82, 9.07], [-11.82, 0.34, 10.0], [-5.6, -3.66, 10.35], [-9.97, 0.57, 10.6], [-3.45, -1.23, 10.86], [-8.04, 3.18, 10.99], [-8.21, 0.88, 11.13], [-6.36, 2.6, 11.51], [-6.52, 0.3, 11.68], [-6.65, -1.48, 11.81], [-6.5, -3.3, 12.03], [-10.84, 0.94, 12.25], [-4.66, -3.07, 12.58], [-6.57, 0.69, 13.6], [-6.73, -3.32, 13.94], [-11.06, 0.91, 14.16], [-4.58, -0.9, 14.38], [-4.71, -2.68, 14.5], [-9.32, 1.21, 14.67], [-7.47, 2.94, 15.08], [-7.63, 0.64, 15.25], [-5.87, 5.05, 15.38], [-5.73, 3.23, 15.6], [-7.51, -4.9, 15.82], [-5.77, -2.73, 16.15], [-7.68, 1.03, 17.17], [-5.95, 3.2, 17.51], [-7.73, -4.93, 17.73], [-5.69, -0.56, 17.95], [-5.82, -2.34, 18.07], [-10.43, 1.55, 18.24], [-4.14, -2.91, 18.65], [-8.74, 0.98, 18.82], [-2.54, -0.8, 18.95], [-6.84, 3.57, 19.17], [-6.73, 1.62, 19.39], [-6.88, -2.39, 19.72], [-8.8, 1.37, 20.74], [-7.06, 3.54, 21.08], [-6.95, 1.59, 21.3], [-0.46, -0.22, 21.52], [-6.94, -2.0, 21.64], [-7.1, -4.3, 21.81], [-5.25, -2.58, 22.21], [-9.87, 1.32, 22.41], [-3.65, -0.46, 22.43], [-3.5, -2.26, 22.69], [-7.85, 1.97, 22.97], [-6.07, 4.15, 23.3], [-10.03, 1.64, 24.33], [-3.72, -2.23, 24.53], [-8.01, 1.95, 24.85], [-7.92, 0.17, 25.07], [-6.15, 4.52, 25.26], [-6.23, 2.25, 25.36], [-6.29, -2.09, 25.78], [-6.39, -4.38, 26.13], [-4.61, -0.04, 26.4], [-4.53, -1.9, 26.12], [-8.99, 2.42, 26.41], [-2.84, -1.94, 26.76], [-0.74, -0.4, 49.19], [-3.27, 2.47, 49.19], [-9.29, -4.35, 49.48], [-5.28, 3.49, 49.52], [-6.73, 3.12, 47.73], [-4.4, 0.1, 47.75], [-2.28, -0.77, 47.61], [-10.69, -2.28, 47.66], [-3.72, 3.53, 45.75], [-1.55, 0.4, 45.74], [-12.04, -0.35, 45.75], [-3.7, 1.22, 45.8], [-4.96, 0.82, 43.9], [-7.18, 3.91, 43.9], [-5.01, 3.13, 43.88], [-9.03, -4.6, 43.91], [-2.03, 1.15, 41.99], [-4.25, 4.24, 41.99], [-10.31, -2.72, 41.98], [-1.98, -1.17, 42.01], [-3.22, -1.61, 40.09], [-5.44, 1.48, 40.09], [-3.26, 0.71, 40.08], [-11.73, -0.84, 40.1], [-4.73, 4.91, 38.19], [-2.51, 1.82, 38.19], [-8.57, -5.14, 38.18], [-4.69, 2.59, 38.2], [-5.92, 2.15, 36.28], [-3.7, -0.94, 36.29], [-5.97, 4.47, 36.27], [-9.99, -3.26, 36.3], [-2.99, 2.48, 34.38], [-5.21, 5.58, 34.38], [-11.27, -1.38, 34.37], [-2.94, 0.16, 34.39], [-4.18, -0.23, 32.46], [-6.46, 2.82, 32.47], [-4.26, 2.08, 32.5], [-8.25, -5.63, 32.54], [-1.36, 0.13, 30.7], [-3.51, 3.26, 30.69], [-9.56, -3.73, 30.62], [-5.71, 3.99, 30.66], [-6.65, 3.69, 28.68], [-4.75, 0.18, 28.56], [-2.46, -0.21, 28.73], [-11.05, -1.81, 28.79], [-4.85, -3.49, 49.19], [-7.39, -0.62, 49.19], [-5.17, -1.25, 49.48], [-9.39, 0.4, 49.52], [-10.85, 0.03, 47.73], [-8.51, -2.99, 47.75], [-6.39, -3.86, 47.61], [-6.58, 0.81, 47.66], [-7.83, 0.43, 45.75], [-5.66, -2.7, 45.74], [-7.93, 2.75, 45.75], [-7.82, -1.88, 45.8], [-9.07, -2.28, 43.9], [-11.3, 0.82, 43.9], [-9.12, 0.04, 43.88], [-4.91, -1.5, 43.91], [-6.14, -1.94, 41.99], [-8.37, 1.15, 41.99], [-6.19, 0.37, 41.98], [-6.1, -4.26, 42.01], [-7.33, -4.7, 40.09], [-9.55, -1.61, 40.09], [-7.38, -2.39, 40.08], [-7.62, 2.26, 40.1], [-8.85, 1.82, 38.19], [-6.62, -1.28, 38.19], [-4.45, -2.05, 38.18], [-8.8, -0.5, 38.2], [-10.03, -0.94, 36.28], [-7.81, -4.04, 36.29], [-10.08, 1.38, 36.27], [-5.87, -0.17, 36.3], [-7.1, -0.61, 34.38], [-9.33, 2.48, 34.38], [-7.15, 1.71, 34.37], [-7.06, -2.93, 34.39], [-8.29, -3.31, 32.49], [-10.52, -0.22, 32.48], [-8.33, -0.98, 32.43], [-4.19, -2.56, 32.46], [-5.43, -2.92, 30.53], [-7.59, 0.22, 30.54], [-5.44, -0.56, 30.56], [-9.82, 0.95, 30.59], [-10.91, 0.48, 28.65], [-8.94, -2.7, 28.73], [-6.74, -3.38, 28.55], [-6.89, 1.28, 28.54]], "largest_force_eV_per_A": 0.057}, "run_times": ["structure search with the learned potential PET-MAD and D3 (240 atoms): 539 s on 16 vCPUs (AMD EPYC).", "r²SCAN+rVV10 potentials and edges of a bulk crystal in our DFT code, 2 runs (4 to 12 atoms): 6 to 8 s each on 16 vCPUs (AMD EPYC, Intel Xeon).", "HSE06 band edges of a bulk crystal in our DFT code, 2 runs (4 to 12 atoms): 8 to 10 s each on 16 vCPUs (AMD EPYC, Intel Xeon).", "r²SCAN+rVV10 relaxation of a slab in our DFT code, 3 runs (96 to 240 atoms): 98 to 899 s each on 16 vCPUs (Intel Xeon).", "r²SCAN+rVV10 single point of a slab in our DFT code, 3 runs (96 to 240 atoms): 72 to 438 s each on 16 vCPUs (Intel Xeon)."]}